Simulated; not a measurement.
{"property": "segregation of a dopant, solute or vacancy to a planar fault", "host": "InN", "host_structure": "wurtzite", "fault": "I2 stacking fault on (0 0 0 1)", "guest": "Mg on a site of In, at a charge of −1", "series": ["Guests on sites of In at the I2 stacking fault on (0 0 0 1) in wurtzite InN"], "definition": "A segregation energy is that of the cell with the guest at a site, less that with it at the reference, 11.1 Å from the fault's middle. A negative one means that the fault binds the guest. The cell has a uniform background of opposite charge, and no free carriers. The record is for this charge alone, which needn't be the stable one. The fault is polar: in r²SCAN an electron's potential energy steps by −0.19 eV across it, as the height rises towards the cation face. So a negative guest lies 0.190 eV higher anywhere below the fault, until free carriers screen the step. Its energies are shifted to count from the crystal on the other side, with the repeated cell's own field taken out. Every method takes r²SCAN's step, so they agree more than they otherwise would.", "method": "r²SCAN, with plane waves and PAW, in a fixed periodic cell of 192 sites, in which the faults lie 23 Å apart and the guest 12.3 Å from its images. The learned potential PET-MAD, which knows no charge, relaxed 24 starts, with the guest or its neighbours pushed off each site. r²SCAN relaxed every atom, from each ideal site, shaken and without symmetry. The plane waves faded out smoothly about a cutoff of 510 eV, with Gaussian smearing of 0.01 eV, and energies are taken to zero width. The k-mesh was 2×2×1, shifted off Γ. The DFT code's search for lower electronic states ran on each final structure, and included magnetic ones. HSE06 and PBEsol repeated the main sites as single points on r²SCAN's structures, at 480 and 480 eV. The structures were scaled by 0.998 for PBEsol, which brings the pure host to that functional's own volume. There is no spin–orbit coupling, and no vibration or temperature. Neighbours are listed out to 2.64 Å, or to 1.22 times the nearest one's distance if that is more.", "known_errors": "No segregation energy has been checked against a measurement. Wider or longer cells moved ten guests' energies by 0.003 eV (3%) on average, and at most by 0.019. A search with about three times the starts, and harder shakes, changed one of 32 cases drawn at random by over 0.01 eV: an interstitial H, by 0.08. None of those guests had a lone pair.", "segregation_energy_on_the_site_nearest_the_fault's_middle_eV": {"r2SCAN": 0.112, "HSE06": 0.112, "PBEsol": 0.109}, "agreement": "The methods agree on the sign. They span 0.003, or 3% of their mean size.", "lowest_site_near_the_fault": {"height_ang": 3.22, "segregation_energy_eV": {"r2SCAN": 0.02, "HSE06": 0.016, "PBEsol": 0.025}}, "sites": [{"height_ang": 0.35, "segregation_energy_eV": {"r2SCAN": 0.112, "HSE06": 0.112, "PBEsol": 0.109}, "r2SCAN": {"without_the_guest": {"stacking": "cubic", "neighbours_ang": "3 N at 2.166, 1 N at 2.174", "bader_charge_e": 1.54}, "neighbours_ang": "3 N at 2.108, 1 N at 2.113", "move_off_the_site_ang": 0.01, "bader_charge_e": 1.7, "gap_on_a_mesh_that_misses_the_band_edges_eV": 1.12}}, {"height_ang": -2.53, "segregation_energy_eV": {"r2SCAN": 0.191, "HSE06": 0.194, "PBEsol": 0.183}, "r2SCAN": {"without_the_guest": {"stacking": "cubic", "neighbours_ang": "3 N at 2.164, 1 N at 2.174", "bader_charge_e": 1.55}, "neighbours_ang": "3 N at 2.107, 1 N at 2.116", "move_off_the_site_ang": 0.0, "bader_charge_e": 1.7, "gap_on_a_mesh_that_misses_the_band_edges_eV": 1.05}}, {"height_ang": 3.22, "segregation_energy_eV": {"r2SCAN": 0.02, "HSE06": 0.016, "PBEsol": 0.025}, "r2SCAN": {"without_the_guest": {"stacking": "hexagonal", "neighbours_ang": "4 N at 2.165", "bader_charge_e": 1.54}, "neighbours_ang": "4 N at 2.107", "move_off_the_site_ang": 0.02, "bader_charge_e": 1.7, "gap_on_a_mesh_that_misses_the_band_edges_eV": 1.16}}, {"height_ang": -5.39, "segregation_energy_eV": {"r2SCAN": 0.195}, "r2SCAN": {"without_the_guest": {"stacking": "hexagonal", "neighbours_ang": "3 N at 2.163, 1 N at 2.168", "bader_charge_e": 1.55}, "neighbours_ang": "4 N at 2.107", "move_off_the_site_ang": 0.0, "bader_charge_e": 1.7, "gap_on_a_mesh_that_misses_the_band_edges_eV": 1.02}}, {"height_ang": 8.95, "segregation_energy_eV": {"r2SCAN": -0.001}, "r2SCAN": {"without_the_guest": {"stacking": "hexagonal", "neighbours_ang": "3 N at 2.163, 1 N at 2.168", "bader_charge_e": 1.55}, "neighbours_ang": "4 N at 2.107", "move_off_the_site_ang": 0.01, "bader_charge_e": 1.7, "gap_on_a_mesh_that_misses_the_band_edges_eV": 1.08}}, {"height_ang": -11.12, "role": "the reference", "stands_at_eV": 0.19, "r2SCAN": {"without_the_guest": {"stacking": "hexagonal", "neighbours_ang": "3 N at 2.163, 1 N at 2.168", "bader_charge_e": 1.55}, "neighbours_ang": "4 N at 2.107", "move_off_the_site_ang": 0.01, "bader_charge_e": 1.7, "gap_on_a_mesh_that_misses_the_band_edges_eV": 1.04}}], "clean_fault_r2SCAN": {"energy_mJ_per_m2": 83.4, "expansion_along_the_normal_ang": 0.038, "volume_for_each_site_ang3": 15.62}, "perfect_crystal_r2SCAN": {"space_group": "P6_3mc (186)", "unstrained_cell_to_which_the_indices_refer": {"a_ang": 3.548, "b_ang": 3.548, "c_ang": 5.722, "alpha": 90.0, "beta": 90.0, "gamma": 120.0}, "bulk_modulus_at_fixed_shape_and_sites_GPa": 140, "unstrained_gap_eV": 0.08}, "structures_r2SCAN": {"about": "The atoms are those nearest the guest, in Å from it, with z along the fault's normal.", "cell_ang": [[10.643, -6.145, 0.0], [0.0, 12.289, 0.0], [-1.774, -1.024, 22.926]], "at_a_height_of_0.35_ang": ["Mg 0.000 0.000 0.000", "N -1.726 -0.996 -0.687", "N 0.001 1.993 -0.687", "N 1.726 -0.996 -0.687", "N 0.000 0.000 2.113", "In 1.745 1.008 2.834", "In -1.745 1.008 2.834", "In 0.000 -2.015 2.834", "In -1.761 -1.017 -2.835", "In 0.000 2.034 -2.835", "In 1.762 -1.017 -2.835", "In -1.763 -3.032 -0.016", "In 1.745 3.043 -0.016", "In 3.508 -0.010 -0.016", "In 1.764 -3.032 -0.016", "In -3.508 -0.010 -0.016", "In -1.744 3.044 -0.016"], "at_the_reference": ["Mg 0.000 0.000 0.000", "N 1.729 0.998 -0.672", "N 0.000 -1.996 -0.672", "N -1.729 0.998 -0.672", "N 0.000 0.000 2.110", "In 1.744 1.007 2.823", "In 0.000 -2.014 2.823", "In -1.744 1.007 2.823", "In 1.760 1.016 -2.816", "In 0.000 -2.032 -2.816", "In -1.760 1.016 -2.816", "In 1.763 3.035 -0.011", "In 3.509 0.009 -0.011", "In -1.747 -3.044 -0.011", "In 1.746 -3.044 -0.011", "In -3.510 0.009 -0.011", "In -1.763 3.035 -0.011", "N 0.000 0.000 -3.571"]}, "run_times": ["r²SCAN relaxation of the perfect crystal, in the DFT code (4 atoms): 14 s on 8 vCPUs (AMD EPYC).", "r²SCAN relaxation of a fault, with single points of it and of the perfect crystal, in the DFT code, 2 runs (16 to 36 atoms): 78 to 188 s each on 16 vCPUs (AMD EPYC).", "a search of a guest's sites and forms on the learned potential PET-MAD (192 atoms): 60 s on 16 vCPUs (Intel Xeon).", "r²SCAN runs of the wide cell without a guest, in the DFT code, 2 runs (192 atoms): 26 to 160 s each on 16 vCPUs (AMD EPYC).", "r²SCAN relaxation and single point of a guest at one site, in the DFT code, 6 runs (192 atoms): 388 to 476 s each on 16 vCPUs (AMD EPYC).", "HSE06 single points on r²SCAN's structures, in the DFT code (192 atoms): 100 s on one H100.", "PBEsol search for the perfect crystal's volume, in the DFT code (4 atoms): 5 s on 8 vCPUs (AMD EPYC).", "PBEsol single points on r²SCAN's structures, in the DFT code, 4 runs (192 atoms): 239 to 290 s each on 16 vCPUs (AMD EPYC)."]}